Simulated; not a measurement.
{"formula": "ScMn4Si2", "space_group": "Cmmm", "property": "magnetocrystalline anisotropy and orbital moments", "method": {"name": "r²SCAN with spin–orbit coupling, in the projected form, by second variation, summed by tetrahedra", "program": "dft", "known_error": "On 20 ferromagnetic metals in our tests, given their measured structures and orders, it had the measured easy direction for 16 and the anisotropy constant within a factor of two for 10, but another order can reverse its sign. r²SCAN has no unique form for spins that can tilt. On 60 random magnets with small cells, in the DFT code but with smearing, older PAW data and coarser k-meshes, the spin–orbit part in its multicollinear form, which we trust less, differed from the projected form's by a median of 21%, and had the other sign for 6. In the projected form, second variation came within 10% of self-consistent runs for 56 of the 58 of those that had both."}, "notes": ["These values belong to the calculated collinear order, which may well not be the real one, and another order would have others.", "In the calculated order, spins are parallel out to 2.63 Å, and opposed in all of the Mn1–Mn2 pairs at 2.66 Å and in all at 2.69 Å. An element's sites are numbered as they come in the structure. The real crystal's pattern can be another.", "The anisotropy is for 0 K, and includes the dipolar energy. We haven't tested the orbital moments against measurements.", "The remaining notes are on the crystal's structure and ground state.", "r²SCAN can give a metal moments that are too large, or that the real one lacks, and can choose the wrong order.", "r²SCAN's large moments on Mn made several metals' volumes over 5% too large in our tests."], "caution": "The crystal's structure or ground state is in some doubt; see the notes after the results.", "values": {"anisotropy_constant_MJ_per_m3": 0.35, "anisotropy_energy_meV_per_magnetic_atom": 0.056, "easy_axis": "c", "hard_axis": "a", "direction_is_clear_of_the_k_point_error": true, "orbital_moments_μB": {"spins along c": {"Mn1": 0.009, "Mn2": 0.017}, "spins along b": {"Mn1": 0.011, "Mn2": 0.011}}}, "structure": {"cell": {"a": 3.736, "b": 14.125, "c": 3.874}, "sites": [["Sc", "2a", 0, 0, 0], ["Mn", "4i", 0, 0.3156, 0], ["Mn", "4j", 0, 0.1868, 0.5], ["Si", "4j", 0, 0.4181, 0.5]], "relaxed_in": "r²SCAN", "starting_structure": "a guess, made by putting other elements into a structure that a learned potential had relaxed, and scaling its cell"}, "ground_state": {"method": "r²SCAN", "program": "dft", "energy_above_hull_meV_per_atom": 81, "magnetic_order": "antiferromagnetic"}, "notes_on_the_results": {"notes": ["Spin–orbit coupling is added to the collinear state by second variation. In r²SCAN the spin moments within atomic spheres are Mn1 ±3.32, Mn2 ±2.55 μB.", "The easiest direction is c. Spins along b cost 0.056 meV per magnetic atom more, and along a, the hardest, 0.103. The barrier between the first two is K = 0.348 MJ/m³, to within about 0.003 from the k-points and how they are summed.", "In meV per magnetic atom, the energy along b less that along c is made of +0.145 from spin–orbit coupling in second variation with smearing, +0.000 from removing the smearing and −0.089 from the dipolar fields between the atoms (without a sample's shape). Half the change in each element's spin–orbit energy is Sc −0.001, Mn +0.144, Si +0.000. That splits what two elements cause together equally between them, and would add up to the first part if second order were exact.", "Orbital moments are means over a site's atoms, projected on orthogonalised (Löwdin) atomic orbitals, in second variation, and positive where parallel to the atom's spin.", "The dipolar part is summed over the spin density of the run without spin–orbit coupling. It leaves out each atom's field on itself, taking an atom to be all the points that lie nearest to it.", "In its projected form, r²SCAN sees the spin density only along the direction that is being tested, so a tilt of the spins away from that direction has no exchange field.", "The finest k-mesh has 1,600 points. The directions' energies are summed on it by tetrahedra, which have no smearing but converge more slowly with the k-mesh. The density, the spin and orbital moments and the elements' shares have a Gaussian smearing of 0.1 eV. The PAW data and the cutoff, of 528 eV, are the defaults of the DFT code.", "The remaining notes are on the crystal's structure and ground state.", "Another structure of this formula, one built by analogy with a form of ScFe₄Si₂, in space group P4_2/mnm, lies 47 meV per atom below the crystal."]}, "run_times": {"this_property": ["r²SCAN single point (14 atoms, 200 k-points, spin-polarised): 64 s on 8 vCPUs (Intel Xeon).", "NumPy and SciPy, dipolar sum over the spin density: 12 s on 8 vCPUs (Intel Xeon).", "r²SCAN single point with force-theorem magnetic anisotropy, continued from the converged state (14 atoms, 200 k-points, 1,600-point k-mesh for the non-self-consistent bands, spin-polarised): 8.5 min on 8 vCPUs (Intel Xeon).", "Together these used 78 vCPU-minutes."]}}